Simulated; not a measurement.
{"formula": "La3Rh4Si4", "space_group": "I-43m", "property": "orbital make-up of the electronic states", "method": {"name": "r²SCAN, with Löwdin's projections of the states", "program": "our DFT code", "known_error": "In our tests on 61 crystals, our DFT code and VASP agreed within 0.05 eV on a centre and 1 point on a share nine times in ten, but another choice of orbitals often changes a share by 10 to 60% of itself, and typically moves a centre by 0.1 eV, or by 0.3 for an early metal's d and 0.7 for a metal's p."}, "notes": ["Our DFT code projects the states on free atoms' orbitals, made orthogonal by Löwdin's method, and our own script averages over energy, so counts and shares are approximate.", "A shell's centre is the mean energy of the middle 80% of its filled states, over all its element's atoms, and its marks are the means around their 10% and 90% points. Its count includes its share of the bonds, so a formally empty shell has one too.", "Energies are from the Fermi level, and states are counted down to −12 eV, or −17 for La 5d and Si 3p. A shell may have gaps between its marks, so its centre is a mean and needn't be a level. Weight in a distant band can pull a mark far out, and the centre too.", "Densities of states are of both spins, and are converged to about 5%, except beside narrow peaks and in dips. Those at the Fermi level are averaged over about 0.1 eV, so beside a steep edge they take in its tail.", "The rest of the states lies in shells that aren't named, such as most elements' outer s, or in no orbital, as between the atoms. Most metals' empty p shells aren't projected on, so their neighbours' counts and shares take in part of that weight.", "The d shell of La is wide enough to take in part of the neighbours' states, so its weight in the filled states and at the Fermi level can be too high.", "The f shell of La is empty in the free atom, so its count is mixed in from other states, and its weight in the filled states and at the Fermi level depends much on the projection."], "caution": "The crystal's structure or ground state is in some doubt; see the notes after the results.", "values": {"filled_shells": {"La 5d": {"electrons_per_atom": 2.2, "centre_eV": -3.02, "lower_mark_eV": -7.4, "upper_mark_eV": -0.7}, "La 4f": {"electrons_per_atom": 0.2, "centre_eV": -2.28, "lower_mark_eV": -5.1, "upper_mark_eV": -0.5}, "Rh 4d": {"electrons_per_atom": 8.3, "centre_eV": -3.39, "lower_mark_eV": -5.3, "upper_mark_eV": -1.6}, "Si 3p": {"electrons_per_atom": 2.7, "centre_eV": -3.5, "lower_mark_eV": -5.3, "upper_mark_eV": -1.0}}, "states_at_the_fermi_level_per_eV_per_atom": 0.89, "mean_states_per_eV_per_atom_in_ranges_from_the_fermi_level": {"−1.5 to 0 eV": 0.48, "−0.3 to 0 eV": 0.39, "0 to 0.3 eV": 1.15, "0 to 1.5 eV": 0.75}, "shares_at_the_fermi_level_percent": {"Rh 4d": 40, "La 5d": 36, "Si 3p": 17, "La 4f": 3, "the rest": 4}, "states_at_the_fermi_level_per_eV_per_atom_of_its_element": {"La 5d": 1.19, "La 4f": 0.093, "Rh 4d": 0.98, "Si 3p": 0.42}}, "structure": {"cell": {"a": 7.556}, "sites": [["La", "6b", 0, 0.5, 0.5], ["Rh", "8c", 0.1378, 0.1378, 0.1378], ["Si", "8c", 0.3155, 0.3155, 0.3155]], "relaxed_in": "r²SCAN", "starting_structure": "a guess, made by putting other elements into a known structure and scaling its cell"}, "ground_state": {"method": "r²SCAN", "program": "our DFT code", "energy_above_hull_meV_per_atom": 97, "magnetic_order": "none"}, "notes_on_the_results": {"notes": ["Within 1.5 eV of the Fermi level the density of states, per eV and atom and averaged over about 0.1 eV, is highest (1.23) at +0.10 eV. It stays above half of that from −0.08 to +0.33 eV. Within 1.5 eV of the Fermi level it is lowest (0.17) at +0.60 eV.", "The remaining notes are on the crystal's structure and ground state.", "Another structure of this formula, one built by analogy with a form of Ce₃Rh₄Si₄, in space group Immm, lies 85 meV per atom below the crystal."]}, "run_times": {"this_property": ["Our DFT code, r²SCAN single point with density of states (11 atoms, 7×7×7 k-mesh, 12×12×12 k-mesh for the density of states): 10 s on 16 vCPUs (AMD EPYC)."]}}